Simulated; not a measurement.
{"formula": "Ba3Cu4Al4", "space_group": "I-43m", "property": "Bader charges", "method": {"name": "r²SCAN, with Bader's analysis of the density", "program": "our DFT code", "known_error": "In our tests on over 100 crystals, our DFT code's and VASP's mean charges of an element differed by 0.01 e in the median, and by about 0.3 e at most, in perchlorates, where our DFT code's match a calculation with all the electrons."}, "notes": ["A Bader charge is not an oxidation state: in a salt it's usually smaller, and in an alloy it also counts how the atoms share the space.", "Our own script averages the atoms' charges, and gives any maximum of the density on a bond between two like atoms of a non-metal or metalloid to those atoms.", "Electrons between the atoms, as in an electride, count as an atom's unless the density has a maximum there."], "structure": {"cell": {"a": 8.014}, "sites": [["Ba", "6b", 0, 0.5, 0.5], ["Cu", "8c", 0.185, 0.185, 0.185], ["Al", "8c", 0.3713, 0.3713, 0.3713]], "relaxed_in": "r²SCAN", "starting_structure": "a guess, made by putting other elements into a known structure and scaling its cell"}, "values": {"mean_charges_e": {"Ba": 1.12, "Cu": -1.47, "Al": 0.62}, "mean_basin_volumes_Å3": {"Ba": 28.0, "Cu": 27.1, "Al": 16.3}}, "ground_state": {"method": "r²SCAN", "program": "our DFT code", "energy_above_hull_meV_per_atom": 127, "magnetic_order": "none"}, "run_times": {"this_property": ["Our DFT code, r²SCAN single point with Bader charges (11 atoms, 7×7×7 k-mesh): 26 s on 4 vCPUs (AMD EPYC)."]}}